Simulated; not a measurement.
{"material": "Pnna GeAsSe(001) on Fm-3m Cs₂ZrCl₆(100)", "family": "junctions of semiconductors and insulators", "design": {"substrate": "Cs2ZrCl6", "film": "GeAsSe", "fit": 1}, "method": "One abrupt interface between two stoichiometric slabs in vacuum, at 0 K, with the film strained to the substrate. Indices are on the axes of each space group's standard setting. Each crystal was relaxed beforehand in r²SCAN+rVV10 in VASP. The learned potential PET-MAD ranked its faces and endings, and with D3 chose the arrangement, and but for magnetic metals and some other magnets set the film's thinning and inner displacements and each slab's far face, which DFT holds as they are. r²SCAN+rVV10 in our DFT code (PAW, 480 eV, dipole correction) relaxed up to 6 Å on each side of the interface, and the same atoms of each slab alone, for up to three pairs of endings. The values are those of the pair with the highest work of separation less the cost of its two cuts, which is the potential's less what the bare slabs gain in DFT. Band edges are those of the unstrained bulk crystals in HSE06, plus any spin–orbit shift from r²SCAN in VASP, lined up by the atoms' potentials in each slab's middle, and followed to the interface along any field there.", "check_against_measurements": {"summary": "The valence offsets were compared with published measurements on 103 pairs, whatever face was measured, and the conduction offsets on 40, many of them derived from measured gaps. They were 0.91 and 0.93 eV off (root mean square). Half of the valence offsets were within 0.38 eV, but 19 missed by over 1 eV, and the worst by 3.9 eV. Sorted afterwards, those with a face that is said to be made neutral by a partly filled plane, or with a warning of a field, did no better than predicting no change, and those with a gap of over 6 eV were about 1.2 eV off. The work and the dipole are unchecked. About a fifth of the library was added after this comparison: most of its magnets, ordered alloys and semimetals, every crystal of over 24 atoms, and those with Pr, Nd or a noble gas.", "properties": {"valence offset": {"bar": "missed, with a mean error in a change of 0.92 eV, against a bar of 0.35 and 1.76 for predicting no change", "least_change_taken_as_resolved": "0.95 eV"}, "conduction offset": {"bar": "missed, with a mean error in a change of 0.70 eV, against a bar of 0.35 and 1.42 for predicting no change", "least_change_taken_as_resolved": "0.95 eV"}}}, "known_limit": "Our DFT code often warns that a k-mesh, which is shifted off Γ, lacks the crystal's symmetry. For 107 bulk crystals with that warning, the HSE06 gaps were within 0.1 eV of VASP's. Its effect on the slabs is untested.", "warnings": ["Nothing tests how far the two crystals would react in time, or whether this interface could be grown. Other faces, endings or oxygen contents can give very different values."], "caution": "Some of these results are doubtful; see the notes after them.", "substrate": {"formula": "Cs2ZrCl6", "space_group": "Fm-3m", "lattice_lengths_A": [10.317, 10.317, 10.317], "face": "(100)", "cells_in_the_ending": 1, "outer_planes_before_relaxing": "CsCl, ZrCl₄ at 2.6 Å (the cut goes through a plane of Cs₂Cl₂, and leaves it partly filled, with CsCl)", "on_the_relaxed_bare_face": "each element's outermost atom lies at a depth of 0.0 Å for Cl, 0.2 Å for Cs and 2.5 Å for Zr", "hse06_gap_eV": 4.92, "r2scan_rvv10_gap_without_spin_orbit_coupling_eV": 4.04, "spin_orbit_coupling_included": true, "bare_ionisation_energy_eV": 6.62, "bare_electron_affinity_eV": 1.69}, "film": {"formula": "GeAsSe", "space_group": "Pnna", "lattice_lengths_A": [5.091, 10.189, 11.843], "face": "(001)", "cells_in_the_ending": 1, "outer_planes_before_relaxing": "As₂Se₂, Ge₃ at 1.6 Å, Ge at 1.8 Å", "on_the_relaxed_bare_face": "each element's outermost atom lies at a depth of 0.0 Å for Se, 0.3 Å for As and 1.5 Å for Ge", "note": "The lattice lengths are the unstrained crystal's, and the bare levels the strained film's.", "hse06_gap_eV": 2.28, "r2scan_rvv10_gap_without_spin_orbit_coupling_eV": 1.83, "spin_orbit_coupling_included": true, "bare_ionisation_energy_eV": 6.07, "bare_electron_affinity_eV": 3.79}, "fit": "2 cells of GeAsSe(001) on 2 of Cs₂ZrCl₆(100), with [010] along [001], in 106.4 Å² and 168 atoms; the film is strained by +1.3% and +1.3% in the plane and −1.1% along its normal", "values": {"valence_offset_eV": 0.87, "conduction_offset_eV": -1.77, "work_of_separation_J_per_m2": 0.15, "shortest_distance_across_A": 3.51, "interface_dipole_eV": 0.33, "alignment": "straddling (type I), with the lower conduction edge in GeAsSe and the higher valence edge in GeAsSe"}, "standard_errors": {}, "definitions": {"valence_offset_eV": "The film's valence edge less the substrate's.", "conduction_offset_eV": "The film's conduction edge less the substrate's.", "work_of_separation_J_per_m2": "The energy to part the interface into two relaxed slabs, with the film still strained.", "shortest_distance_across_A": "The shortest distance between an atom of the substrate and one of the film.", "interface_dipole_eV": "How far joining raises the film's levels against the substrate's, from where a common vacuum level puts them."}, "search": ["the learned potential PET-MAD, with D3's dispersion, relaxed 32 placings, and has a work of separation of 0.15 J/m² for this one", "Cs₂ZrCl₆ ends, before relaxing and in one cell of its face, in CsCl, ZrCl₄ at 2.6 Å (the cut goes through a plane of Cs₂Cl₂, and leaves it partly filled, with CsCl)", "GeAsSe ends, before relaxing and in one cell of its face, in As₂Se₂, Ge₃ at 1.6 Å, Ge at 1.8 Å"], "other_endings": [], "bonding": "shortest distance across 3.51 Å (Se–Cl, the film's atom first); contacts within 1.17 times their covalent radii and 0.7 Å of both atoms' shortest: Se–Cs 3.8 per nm² at 3.71–4.09 Å, As–Cs 2.8 per nm² at 3.91–4.24 Å", "structure": {"cell_A": [[7.295, 7.295, 0.0], [-7.295, 7.295, 0.0], [0.0, 0.0, 57.6]], "symbols": "Cs Cl Zr Cl Cl Cl Cl Cl Cs Cs Cl Zr Cl Cl Cl Cl Cl Cs Cs Cl Zr Cl Cl Cl Cl Cl Cs Cs Cl Zr Cl Cl Cl Cl Cl Cs Cs Cl Zr Cl Cl Cl Cl Cl Cs Cs Cl Zr Cl Cl Cl Cl Cl Cs Cs Cl Zr Cl Cl Cl Cl Cl Cs Cs Cl Zr Cl Cl Cl Cl Cl Cs Se Se As As Ge Ge Ge Ge As As Se Se Se Se As As Ge Ge Ge Ge As As Se Se Se Se As As Ge Ge Ge Ge As As Se Se Se Se As As Ge Ge Ge Ge As As Se Se Se Se As As Ge Ge Ge Ge As As Se Se Se Se As As Ge Ge Ge Ge As As Se Se Se Se As As Ge Ge Ge Ge As As Se Se Se Se As As Ge Ge Ge Ge As As Se Se", "substrate_atoms": 72, "positions_from_the_learned_potential_A": [[-3.66, 7.29, 6.97], [3.64, 3.64, 6.73], [-3.64, 10.94, 9.22], [1.9, 5.39, 9.24], [-1.91, 9.19, 9.24], [-5.38, 9.19, 9.25], [5.39, 5.4, 9.24], [-3.64, 10.94, 11.7], [0.01, 3.65, 11.82], [-3.65, 7.29, 11.88], [-0.0, 14.59, 11.98], [0.0, 0.0, 14.46], [-1.75, 9.05, 14.46], [1.75, 5.55, 14.46], [-1.75, 12.84, 14.46], [1.75, 1.75, 14.46], [-0.0, 0.0, 16.93], [-3.65, 7.3, 17.04], [-0.0, 3.65, 17.04], [3.65, 3.65, 17.14], [3.65, 3.65, 19.62], [1.9, 5.4, 19.62], [-1.9, 9.19, 19.62], [1.9, 1.9, 19.62], [5.4, 5.4, 19.62], [3.64, 3.65, 22.08], [-0.01, 3.64, 22.24], [-3.66, 7.31, 22.29], [-0.0, 14.56, 22.39], [0.01, 14.56, 24.88], [-1.75, 9.09, 24.79], [1.69, 5.55, 24.81], [-1.72, 12.79, 24.87], [1.72, 1.75, 24.85], [-7.27, 7.29, 27.35], [-0.1, 3.69, 27.01], [3.63, 7.29, 6.97], [3.64, 10.94, 6.73], [-3.64, 3.65, 9.22], [1.9, 12.69, 9.24], [5.39, 9.19, 9.24], [1.91, 9.19, 9.25], [-1.91, 5.4, 9.24], [-3.64, 3.65, 11.7], [0.01, 10.94, 11.82], [3.65, 7.29, 11.88], [-0.0, 7.29, 11.98], [-0.0, 7.3, 14.46], [-1.75, 1.75, 14.46], [1.75, 12.84, 14.46], [-1.75, 5.55, 14.46], [1.75, 9.05, 14.46], [0.0, 7.3, 16.93], [3.65, 7.3, 17.04], [-0.0, 10.94, 17.04], [3.65, 10.94, 17.14], [3.65, 10.94, 19.62], [-5.4, 5.4, 19.62], [5.4, 9.19, 19.62], [1.9, 9.19, 19.62], [-1.9, 5.4, 19.62], [3.65, 10.94, 22.08], [0.01, 10.95, 22.23], [3.65, 7.28, 22.31], [-0.03, 7.3, 22.34], [-0.04, 7.32, 24.82], [5.52, 8.99, 24.85], [1.76, 12.83, 24.86], [-1.8, 5.59, 24.81], [1.73, 9.04, 24.8], [-0.07, 7.32, 27.3], [0.08, 10.88, 27.15], [4.04, 7.24, 50.87], [3.09, 3.68, 50.87], [-4.32, 7.28, 50.59], [-6.78, 7.29, 50.59], [3.57, 5.46, 49.4], [-3.91, 9.29, 49.21], [0.1, 12.58, 49.21], [-0.08, 1.81, 49.0], [-1.91, 9.69, 47.82], [-1.9, 12.17, 47.82], [5.43, 8.59, 47.54], [1.71, 2.33, 47.54], [-3.77, 7.76, 44.97], [-0.04, 14.1, 44.97], [3.57, 6.69, 44.74], [3.56, 4.22, 44.73], [-5.56, 7.28, 43.49], [5.56, 7.12, 43.33], [1.57, 3.8, 43.32], [-1.91, 10.93, 43.15], [-1.32, 1.8, 41.9], [1.16, 1.82, 41.91], [-2.41, 9.15, 41.68], [-1.39, 12.71, 41.68], [4.08, 7.24, 39.11], [3.06, 3.68, 39.11], [-4.32, 7.29, 38.88], [-6.79, 7.28, 38.88], [3.57, 5.46, 37.64], [-3.91, 9.27, 37.47], [0.09, 12.59, 37.46], [-0.09, 1.81, 37.29], [-1.91, 9.69, 36.06], [-1.9, 12.16, 36.05], [5.43, 8.62, 35.81], [1.7, 2.28, 35.81], [-3.74, 7.75, 33.17], [-0.01, 14.06, 33.21], [3.58, 6.72, 32.99], [3.57, 4.23, 33.03], [-5.54, 7.26, 31.72], [5.57, 7.12, 31.59], [1.57, 3.8, 31.65], [-1.94, 10.94, 31.41], [-1.31, 1.82, 30.22], [1.16, 1.84, 30.21], [-2.42, 9.19, 29.88], [-1.52, 12.72, 29.93], [0.39, 10.89, 50.87], [-0.56, 7.32, 50.87], [-0.68, 3.63, 50.59], [-3.13, 3.64, 50.59], [-0.08, 9.11, 49.4], [-0.27, 5.64, 49.21], [3.75, 8.93, 49.21], [-3.73, 5.46, 49.0], [1.73, 6.04, 47.82], [1.75, 8.52, 47.82], [1.78, 12.24, 47.54], [-1.94, 5.98, 47.54], [-0.13, 4.11, 44.97], [3.61, 10.45, 44.97], [-0.08, 10.34, 44.74], [-0.09, 7.87, 44.73], [-1.91, 3.63, 43.49], [1.91, 10.77, 43.33], [-2.08, 7.45, 43.32], [1.74, 7.28, 43.15], [-4.97, 5.45, 41.9], [-2.49, 5.47, 41.91], [1.23, 5.51, 41.68], [2.26, 9.06, 41.68], [0.44, 10.89, 39.11], [-0.59, 7.33, 39.11], [-0.67, 3.64, 38.88], [-3.14, 3.63, 38.88], [-0.07, 9.11, 37.64], [-0.26, 5.62, 37.47], [3.74, 8.94, 37.46], [-3.73, 5.45, 37.29], [1.74, 6.04, 36.06], [1.75, 8.52, 36.05], [1.78, 12.27, 35.81], [-1.95, 5.93, 35.81], [-0.14, 4.18, 33.27], [3.6, 10.47, 33.24], [-0.06, 10.34, 32.93], [-0.09, 7.87, 32.91], [-1.9, 3.65, 31.78], [1.94, 10.76, 31.55], [-2.07, 7.46, 31.49], [1.77, 7.28, 31.38], [-4.94, 5.45, 30.13], [-2.48, 5.44, 30.13], [1.33, 5.46, 29.95], [2.28, 9.06, 29.9]], "relaxed_positions_A": [[-3.66, 7.29, 6.97], [3.64, 3.64, 6.73], [-3.64, 10.94, 9.22], [1.9, 5.39, 9.24], [-1.91, 9.19, 9.24], [-5.38, 9.19, 9.25], [5.39, 5.4, 9.24], [-3.64, 10.94, 11.7], [0.01, 3.65, 11.82], [-3.65, 7.29, 11.88], [-0.0, 14.59, 11.98], [0.0, 0.0, 14.46], [-1.75, 9.05, 14.46], [1.75, 5.55, 14.46], [-1.75, 12.84, 14.46], [1.75, 1.75, 14.46], [0.0, 0.0, 16.93], [-3.65, 7.3, 17.04], [0.0, 3.65, 17.04], [3.65, 3.65, 17.14], [3.65, 3.65, 19.62], [1.9, 5.4, 19.62], [-1.9, 9.19, 19.62], [1.9, 1.9, 19.62], [5.4, 5.4, 19.62], [3.64, 3.65, 22.09], [-0.01, 3.64, 22.19], [-3.66, 7.3, 22.23], [-0.0, 14.56, 22.36], [0.0, 14.56, 24.84], [-1.75, 9.07, 24.77], [1.71, 5.54, 24.79], [-1.73, 12.81, 24.85], [1.72, 1.75, 24.8], [-7.26, 7.29, 27.34], [-0.09, 3.67, 26.98], [3.63, 7.29, 6.97], [3.64, 10.94, 6.73], [-3.64, 3.65, 9.22], [1.9, 12.69, 9.24], [5.39, 9.19, 9.24], [1.91, 9.19, 9.25], [-1.91, 5.4, 9.24], [-3.64, 3.65, 11.7], [0.01, 10.94, 11.82], [3.65, 7.29, 11.88], [-0.0, 7.29, 11.98], [0.0, 7.3, 14.46], [-1.75, 1.75, 14.46], [1.75, 12.84, 14.46], [-1.75, 5.55, 14.46], [1.75, 9.05, 14.46], [0.0, 7.3, 16.93], [3.65, 7.3, 17.04], [0.0, 10.94, 17.04], [3.65, 10.94, 17.14], [3.65, 10.94, 19.62], [-5.4, 5.4, 19.62], [5.4, 9.19, 19.62], [1.9, 9.19, 19.62], [-1.9, 5.4, 19.62], [3.65, 10.94, 22.09], [0.0, 10.94, 22.19], [3.64, 7.28, 22.25], [-0.01, 7.3, 22.32], [-0.03, 7.3, 24.79], [5.53, 9.0, 24.81], [1.76, 12.83, 24.82], [-1.79, 5.56, 24.75], [1.74, 9.03, 24.79], [-0.08, 7.29, 27.29], [0.06, 10.87, 27.09], [4.05, 7.26, 50.86], [3.1, 3.69, 50.86], [-4.31, 7.3, 50.57], [-6.77, 7.3, 50.57], [3.58, 5.48, 49.38], [-3.9, 9.3, 49.19], [0.11, 12.59, 49.19], [-0.07, 1.83, 48.98], [-1.9, 9.71, 47.81], [-1.89, 12.19, 47.8], [5.44, 8.61, 47.53], [1.72, 2.35, 47.53], [-3.76, 7.78, 44.95], [-0.03, 14.12, 44.96], [3.58, 6.71, 44.72], [3.57, 4.24, 44.72], [-5.55, 7.3, 43.47], [5.57, 7.14, 43.31], [1.58, 3.82, 43.31], [-1.9, 10.95, 43.14], [-1.31, 1.82, 41.89], [1.17, 1.84, 41.89], [-2.4, 9.17, 41.66], [-1.38, 12.73, 41.67], [4.09, 7.26, 39.09], [3.07, 3.7, 39.09], [-4.31, 7.3, 38.86], [-6.78, 7.29, 38.87], [3.58, 5.48, 37.62], [-3.9, 9.29, 37.45], [0.1, 12.61, 37.45], [-0.08, 1.82, 37.28], [-1.9, 9.71, 36.04], [-1.89, 12.18, 36.03], [5.44, 8.64, 35.79], [1.71, 2.3, 35.8], [-3.73, 7.76, 33.17], [-0.02, 14.05, 33.21], [3.57, 6.72, 32.98], [3.58, 4.25, 33.02], [-5.54, 7.27, 31.73], [5.57, 7.12, 31.58], [1.58, 3.81, 31.64], [-1.93, 10.95, 31.39], [-1.3, 1.84, 30.21], [1.16, 1.84, 30.21], [-2.42, 9.19, 29.88], [-1.48, 12.73, 29.91], [0.4, 10.91, 50.86], [-0.55, 7.34, 50.86], [-0.67, 3.65, 50.57], [-3.12, 3.66, 50.57], [-0.07, 9.12, 49.38], [-0.26, 5.66, 49.19], [3.76, 8.95, 49.19], [-3.72, 5.48, 48.98], [1.74, 6.06, 47.81], [1.76, 8.54, 47.8], [1.79, 12.26, 47.53], [-1.93, 6.0, 47.53], [-0.12, 4.13, 44.95], [3.62, 10.47, 44.96], [-0.07, 10.36, 44.72], [-0.08, 7.89, 44.72], [-1.9, 3.65, 43.47], [1.92, 10.78, 43.31], [-2.07, 7.47, 43.31], [1.75, 7.3, 43.14], [-4.96, 5.47, 41.89], [-2.48, 5.49, 41.89], [1.24, 5.52, 41.66], [2.27, 9.08, 41.67], [0.45, 10.91, 39.09], [-0.58, 7.35, 39.09], [-0.66, 3.66, 38.86], [-3.13, 3.65, 38.87], [-0.06, 9.13, 37.62], [-0.25, 5.64, 37.45], [3.75, 8.96, 37.45], [-3.72, 5.47, 37.28], [1.75, 6.06, 36.04], [1.76, 8.53, 36.03], [1.79, 12.29, 35.79], [-1.94, 5.95, 35.8], [-0.12, 4.19, 33.27], [3.59, 10.47, 33.23], [-0.07, 10.34, 32.93], [-0.09, 7.88, 32.91], [-1.9, 3.66, 31.79], [1.94, 10.77, 31.55], [-2.06, 7.46, 31.49], [1.76, 7.29, 31.36], [-4.94, 5.45, 30.13], [-2.48, 5.44, 30.14], [1.31, 5.46, 29.94], [2.28, 9.08, 29.9]], "largest_force_eV_per_A": 0.024}, "notes_on_the_results": {"warnings": ["Cs₂ZrCl₆'s bare levels, and so the dipole, are those of its partly filled plane, and may be far from a real surface's. So may the line-up, where the crystals hardly bond."]}, "run_times": ["structure search with the learned potential PET-MAD and D3 (168 atoms): 412 s on 16 vCPUs (AMD EPYC).", "r²SCAN+rVV10 potentials and edges of a bulk crystal in our DFT code, 2 runs (9 to 24 atoms): 8 to 32 s each on 16 vCPUs (AMD EPYC, Intel Xeon).", "HSE06 band edges of a bulk crystal in our DFT code (9 atoms): 10 s on 16 vCPUs (AMD EPYC).", "HSE06 band edges of a bulk crystal in our DFT code (24 atoms): 33 s on 60 vCPUs (Intel Xeon).", "r²SCAN+rVV10 relaxation of a slab in our DFT code, 3 runs (72 to 168 atoms): 81 to 399 s each on 16 vCPUs (AMD EPYC, Intel Xeon).", "r²SCAN+rVV10 single point of a slab in our DFT code, 3 runs (72 to 168 atoms): 19 to 139 s each on 16 vCPUs (AMD EPYC)."]}